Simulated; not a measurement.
{"property": "nucleation of a metal on a surface: a small cluster, flat against heaped", "metal": "Pt", "atoms": 5, "substrate": "bare AlN(10-10)", "series": ["Pt clusters on bare AlN(10-10), by the number of atoms", "Clusters of 5 atoms on bare AlN(10-10), by the metal", "Clusters of 5 Pt atoms, by the substrate"], "slab": "The slab was cut from the bulk crystal, with 4 bilayers and a bare, relaxed back. The lowest 2 are held. Its cell has 96 atoms.", "method": "Plane-wave PAW DFT, with a dipole correction, a 2×2 k-mesh and 0.03 eV of Gaussian smearing, from which the energies are extrapolated to none. r²SCAN+rVV10 (cutoff 570 eV) chose the structures. PBEsol (510 eV) and rev-vdW-DF2 (510 eV) relaxed those again wherever they give a value, with no wider search. All are on r²SCAN+rVV10's lattice. In the DFT code each final energy had a search for lower electronic states with collinear spins, which doesn't try every magnetic order. There is no spin–orbit, zero-point or thermal term, and no vibrations were calculated. The free atom is in each method's lowest state, which needn't be the real atom's.", "search": "The learned potentials PET-MAD-S v1.6.0 and PET-OMat-S v1.0.0 (with D3) and a third one relaxed 570 random, grown and altered starts, and any that split or came within 4.3 Å of its periodic image was dropped. r²SCAN+rVV10 at 450 eV on a 1×1 k-mesh shifted off Γ began to relax 22 of their low structures, and went on with 2, of which 2 had the full settings. A potential also chose some of the relaxations' steps, but every structure here ends on DFT's own forces (at most 0.06 eV/Å, or 0.08 in the other relaxed methods).", "definitions": "A cluster is heaped if an atom sits on top of others, or stands over 1.2 Å above one and clearly further from the slab, so an upright one counts. Any other is called flat, and can be tilted, puckered or even three-dimensional. Either may be a saddle. One under which a bond of the slab has parted counts apart, as reacted. Reactions, alloying and defects weren't searched for. But for their difference, the energies are of the lower of flat and heaped, and a positive binding is a gain.", "known_errors": "This method missed our own marks against measurements. In r²SCAN+rVV10, dimers' binding on metals had a median error of 47% (0.09 eV; always guessing the measured median gives 34%), too strong in 6 of 14, with the right sign in 10 of 11 changes over 0.1 eV. Lone atoms' binding, nearly all on metals, had a median error of 26% (0.53 eV; always guessing the measured median gives 15%), too strong in 21 of 26, with the right sign in 48 of 62 changes over 0.1 eV. Whether the flat cluster of six is the lower gave the observed wetting in 50 of 59 pairs, and wrongly said 'wets' in 9 and 'does not wet' in 0, while guessing that metals alone are wetted gets 50. No nitride, silica or passivated face was among these. A search of twice the effort from another seed, on 25 random pairs of this sort, ended over 0.1 eV lower for 8 of 129 structures and as much higher for 1 (by at most 1.2 eV, or 11% of that one's binding against free atoms). It found 6 forms that the first hadn't, and missed 3. With a denser mesh (and a metal one layer thicker) or a wider sheet, the binding per atom of 12 clusters of four against free atoms moved by at most 0.09 eV (2%). Heaped less flat moved by at most 0.11 eV (10% of its mean size), but for one case whose new search missed the lowest heap, by 2.0 eV.", "doubts": ["Some of these results are doubtful; see the notes after them."], "energies_eV": {"heaped less flat, for the whole cluster (positive if flat is lower)": {"r²SCAN+rVV10": 0.23, "PBEsol": 0.18, "rev-vdW-DF2": 0.21}, "binding per atom, against lone adatoms": {"r²SCAN+rVV10": 0.82, "PBEsol": 0.86, "rev-vdW-DF2": 0.74}, "binding of the last atom, against a lone adatom": {"r²SCAN+rVV10": 1.38, "PBEsol": 1.16, "rev-vdW-DF2": 1.09}, "energy per atom over the bulk metal": {"r²SCAN+rVV10": 1.05, "PBEsol": 1.09, "rev-vdW-DF2": 0.96}, "binding per atom, against free atoms": {"r²SCAN+rVV10": 5.06, "PBEsol": 5.32, "rev-vdW-DF2": 4.95}, "binding against two clusters, of 3 and 2 atoms": {"r²SCAN+rVV10": 1.86, "PBEsol": 2.02, "rev-vdW-DF2": 1.86}}, "agreement_on_the_sign": {"heaped less flat, for the whole cluster (positive if flat is lower)": "all 3 methods agree", "binding per atom, against lone adatoms": "all 3 methods agree"}, "structures_in_r²SCAN+rVV10": {"surface_cell_ang": [[10.56, 0.0], [-4.69, 8.77]], "flat": {"shape": "planar", "raised_atoms": 0, "distances_between_neighbours_ang": [2.53, 2.59, 2.66, 2.66, 2.84, 2.84], "each_atom's_nearest_in_the_slab_ang": ["N 1.99", "N 2.09", "Al 2.63, Al 2.63", "N 1.99", "N 2.09"], "heights_over_the_clean_slab's_highest_atom_but_H_ang": [1.65, 1.67, 2.28, 1.65, 1.67], "largest_move_of_a_slab_atom_but_H_ang": 0.37, "bader_charge_e": -1.9, "atoms'_Hirshfeld_moments_muB": [-0.5, 0.5, 0.0, -0.5, 0.5], "moment_of_the_cell_muB": 0.0, "highest_filled_and_lowest_empty_level_on_the_mesh_from_the_vacuum_eV": [-5.18, -4.62], "binding_within_the_cluster_lifted_off_and_frozen_eV": 12.87, "binding_of_that_frozen_cluster_to_the_slab_eV": 12.42, "distance_to_its_periodic_image_ang": 5.2, "atoms_from_its_middle_ang": ["Pt -2.26 1.49 -0.14", "Pt -0.01 -2.66 -0.11", "Pt 0.04 -0.07 0.50", "Pt 0.02 2.70 -0.14", "Pt 2.22 -1.47 -0.11"], "nearest_slab_atoms_ang": ["N 0.71 1.99 -1.86", "N -2.04 0.52 -1.86", "N 0.36 -3.98 -1.70", "N 3.11 -2.51 -1.70", "Al 1.51 0.25 -1.66", "Al -1.05 -1.11 -1.66", "Al -3.44 3.17 -1.74", "Al -0.72 4.62 -1.73", "Al 1.41 -2.63 -2.56", "Al -0.95 1.79 -2.72", "Al -1.33 -4.09 -2.52", "Al 4.14 -1.16 -2.52", "Al -3.75 0.28 -2.61", "Al 1.85 3.27 -2.61", "N 0.51 -0.95 -2.72", "N -1.84 3.45 -2.69", "N -2.19 -2.38 -2.58", "N 3.20 0.50 -2.58"]}, "heaped": {"shape": "three-dimensional", "raised_atoms": 1, "distances_between_neighbours_ang": [2.49, 2.54, 2.55, 2.59, 2.67, 2.81], "each_atom's_nearest_in_the_slab_ang": ["N 2.20, Al 2.40", "N 2.17, Al 2.50", "Al 3.66", "N 1.98", "N 2.10"], "heights_over_the_clean_slab's_highest_atom_but_H_ang": [1.85, 1.74, 3.54, 1.63, 1.7], "largest_move_of_a_slab_atom_but_H_ang": 0.37, "bader_charge_e": -1.44, "atoms'_Hirshfeld_moments_muB": [0.3, 0.6, 0.2, 0.2, 0.4], "moment_of_the_cell_muB": 2.0, "highest_filled_and_lowest_empty_level_on_the_mesh_from_the_vacuum_eV": [-4.85, -4.19], "binding_within_the_cluster_lifted_off_and_frozen_eV": 13.06, "binding_of_that_frozen_cluster_to_the_slab_eV": 12.0, "distance_to_its_periodic_image_ang": 5.2, "atoms_from_its_middle_ang": ["Pt -1.27 0.56 -0.24", "Pt -0.45 -2.13 -0.35", "Pt 0.28 -0.41 1.45", "Pt -0.43 3.08 -0.46", "Pt 1.88 -1.10 -0.40"], "nearest_slab_atoms_ang": ["N 0.29 2.32 -2.14", "N 2.67 -2.14 -2.04", "N -0.13 -3.50 -2.00", "N -2.42 0.83 -2.10", "Al -1.53 -0.82 -2.19", "Al 1.09 0.58 -1.98", "Al -1.16 4.96 -2.01", "Al -1.40 2.10 -2.95", "Al 1.00 -2.25 -2.90", "Al 3.72 -0.82 -2.85", "Al 1.41 3.60 -2.90", "N 0.11 -0.60 -3.07", "N -2.29 3.79 -2.97", "Al -1.80 -3.75 -2.86", "N 2.77 0.84 -2.91"]}}, "lone_adatom": {"binding_against_the_free_atom_eV": {"r²SCAN+rVV10": 4.23, "PBEsol": 4.47, "rev-vdW-DF2": 4.21}, "in_r²SCAN+rVV10": {"each_atom's_nearest_in_the_slab_ang": ["N 1.98"], "heights_over_the_clean_slab's_highest_atom_but_H_ang": [1.61], "largest_move_of_a_slab_atom_but_H_ang": 0.26, "bader_charge_e": -0.45, "atoms'_Hirshfeld_moments_muB": [0.0], "moment_of_the_cell_muB": 0.0, "highest_filled_and_lowest_empty_level_on_the_mesh_from_the_vacuum_eV": [-5.36, -3.43]}}, "free_atom's_unpaired_electrons": {"r²SCAN+rVV10": 2.0, "PBEsol": 2.0, "rev-vdW-DF2": 2.0, "HSE06+D3(BJ)": 2.0}, "bulk_metal_cohesive_energy_eV": {"r²SCAN+rVV10": 6.11, "PBEsol": 6.41, "rev-vdW-DF2": 5.9}, "clean_slab_in_r²SCAN+rVV10": {"band_edges_from_the_vacuum_on_a_2x2_mesh_through_Gamma_eV": [-5.83, -2.68]}, "other_runs": "Those of the lone adatom, the clean slab and the other references are in this pair's record of two atoms, and each smaller cluster's in its own.", "notes_on_the_results": {"doubts": ["With 4 and 5 Pt a learned potential gave a lower structure that came too near its periodic image, such as an endless chain, so a larger cell may hold a lower and longer shape.", "The program questioned the state or energy of the free atom in PBEsol (fractionally_occupied_shell) and the free atom in rev-vdW-DF2 (fractionally_occupied_shell)."]}, "run_times": ["relaxations with a learned potential, and not DFT, 5 runs (101 atoms): 1 to 22 s each on one shared H100.", "search for a cluster's structures on the learned potential PET-MAD-S v1.6.0 (101 atoms): 689 s on 8 vCPUs (AMD EPYC).", "search for a cluster's structures on the learned potential PET-OMat-S v1.0.0 (101 atoms): 821 s on 8 vCPUs (AMD EPYC).", "r²SCAN+rVV10 points of a first look at a cluster, in the DFT code, 11 runs (101 atoms): 61 to 241 s each on 8 vCPUs (AMD EPYC, AMD EPYC 9755, Intel Xeon).", "r²SCAN+rVV10 points of a first look at a cluster (first steps chosen on PET-OMat-S v1.0.0, corrected to them), in the DFT code, 5 runs (101 atoms): 72 to 305 s each on 8 vCPUs (AMD EPYC, Intel Xeon).", "r²SCAN+rVV10 points of a first look at a cluster (first steps chosen on PET-MAD-S v1.6.0, corrected to them), in the DFT code, 6 runs (101 atoms): 63 to 128 s each on 8 vCPUs (AMD EPYC, Intel Xeon).", "r²SCAN+rVV10 points that relax a cluster (first steps chosen on PET-OMat-S v1.0.0, corrected to them), in the DFT code (101 atoms): 77 s on 8 vCPUs (Intel Xeon).", "r²SCAN+rVV10 points that relax a cluster, in the DFT code (101 atoms): 100 s on 8 vCPUs (Intel Xeon).", "r²SCAN+rVV10 points that relax a cluster, with the search for lower states (first steps chosen on PET-OMat-S v1.0.0, corrected to them), in the DFT code (101 atoms): 296 s on 16 vCPUs (AMD EPYC).", "r²SCAN+rVV10 points that relax a cluster, with the search for lower states, in the DFT code (101 atoms): 536 s on 16 vCPUs (Intel Xeon).", "PBEsol points that relax a cluster, with the search for lower states (first steps chosen on PET-OMat-S v1.0.0, corrected to them), in the DFT code (101 atoms): 340 s on 16 vCPUs (Intel Xeon).", "rev-vdW-DF2 points that relax a cluster, with the search for lower states (first steps chosen on PET-OMat-S v1.0.0, corrected to them), in the DFT code (101 atoms): 166 s on 16 vCPUs (AMD EPYC).", "r²SCAN+rVV10 single points of a cluster lifted off its slab, with the search for lower states, in the DFT code, 2 runs (5 atoms): 856 to 1,675 s each on 8 vCPUs (Intel Xeon).", "PBEsol points that relax a cluster, with the search for lower states, in the DFT code (101 atoms): 217 s on 16 vCPUs (AMD EPYC).", "rev-vdW-DF2 points that relax a cluster, with the search for lower states, in the DFT code (101 atoms): 283 s on 16 vCPUs (AMD EPYC)."]}